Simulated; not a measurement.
{"material": "I-42d CuInTe₂(001) on P4/nmm SnO(001)", "family": "junctions of semiconductors and insulators", "design": {"substrate": "SnO", "film": "CuInTe2", "fit": 1}, "method": "One abrupt interface between two stoichiometric slabs in vacuum, at 0 K, with the film strained to the substrate. Indices are on the axes of each space group's standard setting. Each crystal was relaxed beforehand in r²SCAN+rVV10 in VASP. The learned potential PET-MAD ranked its faces and endings, and with D3 chose the arrangement, and but for magnetic metals and some other magnets set the film's thinning and inner displacements and each slab's far face, which DFT holds as they are. r²SCAN+rVV10 in our DFT code (PAW, 480 eV, dipole correction) relaxed up to 6 Å on each side of the interface, and the same atoms of each slab alone, for up to three pairs of endings. The values are those of the pair with the highest work of separation less the cost of its two cuts, which is the potential's less what the bare slabs gain in DFT. Band edges are those of the unstrained bulk crystals in HSE06, plus any spin–orbit shift from r²SCAN in VASP, lined up by the atoms' potentials in each slab's middle, and followed to the interface along any field there.", "check_against_measurements": {"summary": "The valence offsets were compared with published measurements on 103 pairs, whatever face was measured, and the conduction offsets on 40, many of them derived from measured gaps. They were 0.91 and 0.93 eV off (root mean square). Half of the valence offsets were within 0.38 eV, but 19 missed by over 1 eV, and the worst by 3.9 eV. Sorted afterwards, those with a face that is said to be made neutral by a partly filled plane, or with a warning of a field, did no better than predicting no change, and those with a gap of over 6 eV were about 1.2 eV off. The work and the dipole are unchecked. About a fifth of the library was added after this comparison: most of its magnets, ordered alloys and semimetals, every crystal of over 24 atoms, and those with Pr, Nd or a noble gas.", "properties": {"valence offset": {"bar": "missed, with a mean error in a change of 0.92 eV, against a bar of 0.35 and 1.76 for predicting no change", "least_change_taken_as_resolved": "0.95 eV"}, "conduction offset": {"bar": "missed, with a mean error in a change of 0.70 eV, against a bar of 0.35 and 1.42 for predicting no change", "least_change_taken_as_resolved": "0.95 eV"}}}, "known_limit": "Our DFT code often warns that a k-mesh, which is shifted off Γ, lacks the crystal's symmetry. For 107 bulk crystals with that warning, the HSE06 gaps were within 0.1 eV of VASP's. Its effect on the slabs is untested.", "warnings": ["Nothing tests how far the two crystals would react in time, or whether this interface could be grown. Other faces, endings or oxygen contents can give very different values."], "caution": "Some of these results are doubtful; see the notes after them.", "substrate": {"formula": "SnO", "space_group": "P4/nmm", "lattice_lengths_A": [3.797, 3.797, 4.771], "face": "(001)", "cells_in_the_ending": 1, "outer_planes_before_relaxing": "Sn, O₂ at 1.2 Å, Sn at 2.3 Å", "on_the_relaxed_bare_face": "each element's outermost atom lies at a depth of 0.0 Å for Sn and 1.2 Å for O", "hse06_gap_eV": 0.24, "r2scan_rvv10_gap_without_spin_orbit_coupling_eV": -0.01, "spin_orbit_coupling_included": true, "bare_ionisation_energy_eV": 4.37, "bare_electron_affinity_eV": 4.12}, "film": {"formula": "CuInTe2", "space_group": "I-42d", "lattice_lengths_A": [6.209, 6.209, 12.407], "face": "(001)", "cells_in_the_ending": 1, "outer_planes_before_relaxing": "Te, CuIn at 1.6 Å (the cut goes through a plane of Te₂, and leaves it partly filled, with Te)", "on_the_relaxed_bare_face": "each element's outermost atom lies at a depth of 0.0 Å for Te, 2.1 Å for Cu and 2.1 Å for In", "note": "The lattice lengths are the unstrained crystal's, and the bare levels the strained film's.", "hse06_gap_eV": 0.83, "r2scan_rvv10_gap_without_spin_orbit_coupling_eV": 0.46, "spin_orbit_coupling_included": true, "bare_ionisation_energy_eV": 5.65, "bare_electron_affinity_eV": 4.82}, "fit": "2 cells of CuInTe₂(001) on 5 of SnO(001), with [110] along [120], in 72.1 Å² and 164 atoms; the film is strained by −3.3% and −3.3% in the plane and +4.4% along its normal", "values": {"valence_offset_eV": 0.16, "conduction_offset_eV": 0.75, "work_of_separation_J_per_m2": 0.32, "shortest_distance_across_A": 2.66, "interface_dipole_eV": 1.45, "alignment": "staggered (type II), with the lower conduction edge in SnO and the higher valence edge in CuInTe₂"}, "standard_errors": {"valence_offset_eV": 0.2, "conduction_offset_eV": 0.2, "interface_dipole_eV": 0.2}, "definitions": {"valence_offset_eV": "The film's valence edge less the substrate's.", "conduction_offset_eV": "The film's conduction edge less the substrate's.", "work_of_separation_J_per_m2": "The energy to part the interface into two relaxed slabs, with the film still strained.", "shortest_distance_across_A": "The shortest distance between an atom of the substrate and one of the film.", "interface_dipole_eV": "How far joining raises the film's levels against the substrate's, from where a common vacuum level puts them.", "standard_errors": "Rough allowances for tied endings, a field in a slab, charge in r²SCAN's bands or a semimetal's gap on the k-mesh. They aren't statistical, and leave out the method's own error."}, "search": ["the learned potential PET-MAD, with D3's dispersion, relaxed 32 placings, and has a work of separation of 0.28 J/m² for this one", "SnO ends, before relaxing and in one cell of its face, in Sn, O₂ at 1.2 Å, Sn at 2.3 Å", "CuInTe₂ ends, before relaxing and in one cell of its face, in Te, CuIn at 1.6 Å (the cut goes through a plane of Te₂, and leaves it partly filled, with Te)"], "other_endings": [], "bonding": "shortest distance across 2.66 Å (Te–Sn, the film's atom first); contacts within 1.17 times their covalent radii and 0.7 Å of both atoms' shortest: Te–Sn 1.4 per nm² at 2.66 Å", "structure": {"cell_A": [[3.797, 7.594, 0.0], [-7.594, 3.797, 0.0], [0.0, 0.0, 64.0]], "symbols": "Sn O O Sn Sn O O Sn Sn O O Sn Sn O O Sn Sn O O Sn Sn O O Sn Sn O O Sn Sn O O Sn Sn O O Sn Sn O O Sn Sn O O Sn Sn O O Sn Sn O O Sn Sn O O Sn Sn O O Sn Sn O O Sn Sn O O Sn Sn O O Sn Sn O O Sn Sn O O Sn Sn O O Sn Sn O O Sn Sn O O Sn Sn O O Sn Sn O O Sn Te Cu In Te Te Cu In Te Te Cu In Te Te Cu In Te Te Cu In Te Te Cu In Te Te Cu In Te Te Cu In Te Te Cu In Te Te Cu In Te Te Cu In Te Te Cu In Te Te Cu In Te Te Cu In Te Te Cu In Te Te Cu In Te", "substrate_atoms": 100, "positions_from_the_learned_potential_A": [[-3.8, 5.7, 6.99], [-3.8, 3.8, 8.15], [-1.9, 5.7, 8.15], [-1.9, 3.8, 9.31], [-3.8, 5.7, 11.9], [-3.8, 3.8, 13.05], [-1.9, 5.7, 13.05], [-1.9, 3.8, 14.2], [-3.8, 5.7, 16.67], [-3.8, 3.8, 17.82], [-1.9, 5.7, 17.82], [-1.9, 3.8, 18.97], [-3.8, 5.7, 21.44], [-3.8, 3.8, 22.59], [-1.9, 5.7, 22.59], [-1.9, 3.8, 23.74], [-3.79, 5.71, 26.48], [-3.74, 3.77, 27.58], [-1.86, 5.73, 27.6], [-1.82, 3.74, 28.63], [-3.8, 9.5, 6.99], [-3.8, 7.6, 8.15], [-1.9, 9.5, 8.15], [-1.9, 7.6, 9.31], [-3.8, 9.49, 11.9], [-3.8, 7.59, 13.05], [-1.9, 9.49, 13.05], [-1.9, 7.59, 14.2], [-3.8, 9.49, 16.67], [-3.8, 7.59, 17.82], [-1.9, 9.49, 17.82], [-1.9, 7.59, 18.97], [-3.8, 9.49, 21.44], [-3.8, 7.59, 22.59], [-1.9, 9.49, 22.59], [-1.9, 7.59, 23.74], [-3.79, 9.41, 26.33], [-3.83, 7.62, 27.63], [-1.9, 9.51, 27.37], [-1.85, 7.66, 28.72], [-0.0, 1.9, 6.99], [-0.01, 0.0, 8.15], [-5.7, 5.7, 8.15], [-5.7, 3.8, 9.31], [-0.0, 1.9, 11.9], [0.0, 0.0, 13.05], [-5.7, 5.7, 13.05], [-5.7, 3.8, 14.2], [-0.0, 1.9, 16.67], [0.0, 0.0, 17.82], [-5.7, 5.7, 17.82], [-5.7, 3.8, 18.97], [-0.0, 1.9, 21.44], [0.0, 0.0, 22.59], [-5.7, 5.7, 22.59], [-5.7, 3.8, 23.74], [0.1, 1.89, 26.31], [3.77, 7.54, 27.46], [-5.72, 5.65, 27.61], [-5.73, 3.71, 28.72], [-0.0, 5.7, 6.99], [-0.01, 3.8, 8.15], [1.89, 5.7, 8.15], [1.89, 3.8, 9.31], [-0.0, 5.7, 11.9], [-0.0, 3.8, 13.05], [1.9, 5.7, 13.05], [1.9, 3.8, 14.2], [-0.0, 5.7, 16.67], [-0.0, 3.8, 17.82], [1.9, 5.7, 17.82], [1.9, 3.8, 18.97], [-0.0, 5.7, 21.44], [-0.0, 3.8, 22.59], [1.9, 5.7, 22.59], [1.9, 3.8, 23.74], [-0.06, 5.67, 26.3], [-0.0, 3.78, 27.4], [1.83, 5.7, 27.48], [1.84, 3.8, 28.75], [-3.8, 1.9, 6.99], [-0.01, 7.6, 8.15], [-1.9, 1.9, 8.15], [1.89, 7.6, 9.31], [-0.0, 9.49, 11.9], [-0.0, 7.59, 13.05], [-1.9, 1.9, 13.05], [1.9, 7.59, 14.2], [-0.0, 9.49, 16.67], [-0.0, 7.59, 17.82], [-1.9, 1.9, 17.82], [1.9, 7.59, 18.97], [-0.0, 9.49, 21.44], [-0.0, 7.59, 22.59], [-1.9, 1.9, 22.59], [1.9, 7.59, 23.74], [-3.82, 1.97, 26.27], [0.02, 7.65, 27.4], [-1.85, 1.88, 27.41], [1.87, 7.59, 28.34], [-0.16, 4.07, 57.01], [-3.15, 10.61, 54.96], [1.32, 3.57, 54.87], [-6.82, 5.04, 53.41], [-2.63, 3.32, 53.45], [-0.94, 2.29, 51.81], [-4.7, 4.22, 51.78], [1.84, 8.21, 50.17], [0.08, 4.01, 50.17], [-5.68, 7.07, 48.56], [-3.79, 10.86, 48.56], [-3.04, 3.2, 46.94], [-6.43, 5.23, 46.94], [-4.74, 4.21, 45.32], [-0.94, 2.31, 45.32], [-0.06, 4.41, 43.7], [1.98, 7.81, 43.7], [-3.78, 10.86, 42.08], [-5.68, 7.07, 42.08], [-6.83, 5.1, 40.46], [-2.63, 3.34, 40.46], [-0.94, 2.31, 38.84], [-4.74, 4.21, 38.84], [1.84, 8.21, 37.22], [0.08, 4.01, 37.22], [-5.71, 6.93, 35.54], [-3.69, 11.01, 35.58], [-2.81, 3.1, 33.89], [0.74, 1.62, 33.83], [-4.62, 4.66, 33.13], [-0.9, 4.34, 31.71], [2.05, 7.97, 30.97], [-2.05, 9.76, 57.01], [-1.25, 4.91, 54.96], [-0.58, 9.27, 54.87], [-1.12, 6.93, 53.41], [-4.53, 9.02, 53.45], [-2.84, 7.98, 51.81], [1.0, 6.12, 51.78], [-3.86, 6.31, 50.17], [-1.82, 9.71, 50.17], [0.01, 8.97, 48.56], [-1.89, 5.17, 48.56], [-4.94, 8.89, 46.94], [-0.73, 7.13, 46.94], [0.96, 6.11, 45.32], [-2.84, 8.01, 45.32], [-1.96, 10.11, 43.7], [-3.72, 5.91, 43.7], [-1.89, 5.17, 42.08], [0.01, 8.96, 42.08], [-1.14, 7.0, 40.46], [-4.53, 9.03, 40.46], [-2.84, 8.01, 38.84], [0.96, 6.11, 38.84], [-3.86, 6.31, 37.22], [-1.82, 9.71, 37.22], [0.04, 9.05, 35.62], [-1.93, 5.06, 35.63], [2.42, 5.25, 34.12], [-0.86, 7.2, 34.07], [0.8, 6.25, 32.35], [-3.42, 7.32, 32.98], [-3.7, 5.63, 30.91]], "relaxed_positions_A": [[-3.8, 5.7, 6.99], [-3.8, 3.8, 8.15], [-1.9, 5.7, 8.15], [-1.9, 3.8, 9.31], [-3.8, 5.7, 11.9], [-3.8, 3.8, 13.05], [-1.9, 5.7, 13.05], [-1.9, 3.8, 14.2], [-3.8, 5.7, 16.67], [-3.8, 3.8, 17.82], [-1.9, 5.7, 17.82], [-1.9, 3.8, 18.97], [-3.8, 5.7, 21.44], [-3.8, 3.8, 22.59], [-1.9, 5.7, 22.59], [-1.9, 3.8, 23.74], [-3.78, 5.7, 26.42], [-3.74, 3.77, 27.5], [-1.85, 5.73, 27.54], [-1.82, 3.75, 28.6], [-3.8, 9.5, 6.99], [-3.8, 7.6, 8.15], [-1.9, 9.5, 8.15], [-1.9, 7.6, 9.31], [-3.8, 9.49, 11.9], [-3.8, 7.59, 13.05], [-1.9, 9.49, 13.05], [-1.9, 7.59, 14.2], [-3.8, 9.49, 16.67], [-3.8, 7.59, 17.82], [-1.9, 9.49, 17.82], [-1.9, 7.59, 18.97], [-3.8, 9.49, 21.44], [-3.8, 7.59, 22.59], [-1.9, 9.49, 22.59], [-1.9, 7.59, 23.74], [-3.78, 9.42, 26.26], [-3.81, 7.62, 27.55], [-1.89, 9.51, 27.31], [-1.85, 7.66, 28.67], [-0.0, 1.9, 6.99], [-0.01, 0.0, 8.15], [-5.7, 5.7, 8.15], [-5.7, 3.8, 9.31], [0.0, 1.9, 11.9], [0.0, 0.0, 13.05], [-5.7, 5.7, 13.05], [-5.7, 3.8, 14.2], [0.0, 1.9, 16.67], [0.0, 0.0, 17.82], [-5.7, 5.7, 17.82], [-5.7, 3.8, 18.97], [0.0, 1.9, 21.44], [0.0, 0.0, 22.59], [-5.7, 5.7, 22.59], [-5.7, 3.8, 23.74], [0.09, 1.89, 26.25], [3.77, 7.54, 27.39], [-5.7, 5.65, 27.54], [-5.7, 3.72, 28.66], [-0.0, 5.7, 6.99], [-0.01, 3.8, 8.15], [1.89, 5.7, 8.15], [1.89, 3.8, 9.31], [0.0, 5.7, 11.9], [0.0, 3.8, 13.05], [1.9, 5.7, 13.05], [1.9, 3.8, 14.2], [0.0, 5.7, 16.67], [0.0, 3.8, 17.82], [1.9, 5.7, 17.82], [1.9, 3.8, 18.97], [0.0, 5.7, 21.44], [0.0, 3.8, 22.59], [1.9, 5.7, 22.59], [1.9, 3.8, 23.74], [-0.05, 5.67, 26.26], [0.0, 3.78, 27.34], [1.85, 5.71, 27.41], [1.87, 3.79, 28.7], [-3.8, 1.9, 6.99], [-0.01, 7.6, 8.15], [-1.9, 1.9, 8.15], [1.89, 7.6, 9.31], [0.0, 9.49, 11.9], [0.0, 7.59, 13.05], [-1.9, 1.9, 13.05], [1.9, 7.59, 14.2], [0.0, 9.49, 16.67], [0.0, 7.59, 17.82], [-1.9, 1.9, 17.82], [1.9, 7.59, 18.97], [0.0, 9.49, 21.44], [0.0, 7.59, 22.59], [-1.9, 1.9, 22.59], [1.9, 7.59, 23.74], [-3.81, 1.96, 26.22], [0.03, 7.64, 27.35], [-1.85, 1.87, 27.36], [1.88, 7.59, 28.3], [-0.18, 4.07, 56.99], [-3.18, 10.62, 54.94], [1.29, 3.58, 54.85], [-6.85, 5.04, 53.4], [-2.66, 3.33, 53.43], [-0.97, 2.3, 51.79], [-4.72, 4.23, 51.76], [1.81, 8.22, 50.16], [0.05, 4.02, 50.16], [-5.71, 7.08, 48.54], [-3.81, 10.87, 48.54], [-3.07, 3.21, 46.92], [-6.46, 5.24, 46.92], [-4.77, 4.22, 45.3], [-0.97, 2.32, 45.3], [-0.09, 4.42, 43.68], [1.95, 7.82, 43.68], [-3.81, 10.87, 42.06], [-5.71, 7.07, 42.07], [-6.86, 5.11, 40.45], [-2.66, 3.34, 40.45], [-0.97, 2.32, 38.83], [-4.76, 4.22, 38.83], [1.81, 8.22, 37.21], [0.05, 4.02, 37.21], [-5.72, 7.0, 35.54], [-3.69, 11.07, 35.58], [-2.91, 3.11, 33.87], [0.74, 1.68, 33.82], [-4.65, 4.72, 33.05], [-0.93, 4.27, 31.81], [2.08, 7.89, 30.94], [-2.08, 9.77, 56.99], [-1.28, 4.92, 54.94], [-0.61, 9.28, 54.85], [-1.15, 6.94, 53.4], [-4.56, 9.03, 53.43], [-2.87, 7.99, 51.79], [0.97, 6.13, 51.76], [-3.89, 6.32, 50.16], [-1.85, 9.71, 50.16], [-0.02, 8.97, 48.54], [-1.92, 5.18, 48.54], [-4.96, 8.9, 46.92], [-0.76, 7.14, 46.92], [0.93, 6.12, 45.3], [-2.87, 8.02, 45.3], [-1.99, 10.12, 43.68], [-3.75, 5.92, 43.68], [-1.91, 5.18, 42.06], [-0.02, 8.97, 42.07], [-1.17, 7.0, 40.45], [-4.56, 9.04, 40.45], [-2.87, 8.02, 38.83], [0.93, 6.12, 38.83], [-3.89, 6.32, 37.21], [-1.85, 9.71, 37.21], [0.01, 9.03, 35.62], [-1.97, 5.05, 35.62], [2.4, 5.31, 34.11], [-0.89, 7.19, 34.05], [0.76, 6.22, 32.33], [-3.47, 7.34, 33.0], [-3.68, 5.67, 30.85]], "largest_force_eV_per_A": 0.032}, "notes_on_the_results": {"warnings": ["r²SCAN all but closes SnO's gap, so its edges are less sure.", "CuInTe₂'s bare levels, and so the dipole, are those of its partly filled plane, and may be far from a real surface's. So may the line-up, where the crystals hardly bond.", "In r²SCAN's narrower gaps the two crystals' bands overlap, so charge that passes between them may make the offsets too small.", "The joined cell has rearranged, moving an atom of In in CuInTe₂ by 2.0 Å, and another search could end elsewhere.", "The crystals have begun to react or mix, and the values include that. These atoms have lost at least half of their shortest bonds to their own crystal, and are bonded to the other: 1 Te of CuInTe₂ (from In to Sn)."]}, "run_times": ["structure search with the learned potential PET-MAD and D3 (164 atoms): 307 s on 16 vCPUs (AMD EPYC).", "r²SCAN+rVV10 potentials and edges of a bulk crystal in our DFT code, 2 runs (4 to 8 atoms): 7 s each on 16 vCPUs (AMD EPYC, Intel Xeon).", "HSE06 band edges of a bulk crystal in our DFT code, 2 runs (4 to 8 atoms): 8 to 14 s each on 16 vCPUs (AMD EPYC).", "r²SCAN+rVV10 relaxation of a slab in our DFT code, 3 runs (64 to 164 atoms): 64 to 863 s each on 16 vCPUs (AMD EPYC, Intel Xeon).", "r²SCAN+rVV10 single point of a slab in our DFT code (164 atoms): 524 s on 60 vCPUs (Intel Xeon).", "r²SCAN+rVV10 single point of a slab in our DFT code, 2 runs (64 to 100 atoms): 125 to 206 s each on 16 vCPUs (AMD EPYC, Intel Xeon)."]}